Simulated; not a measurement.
{"formula": "La6TiGe2S14", "space_group": "P3", "property": "Bader charges", "method": {"name": "r²SCAN, with Bader's analysis of the density", "program": "our DFT code", "known_error": "In our tests on over 100 crystals, our DFT code's and VASP's mean charges of an element differed by 0.01 e in the median, and by about 0.3 e at most, in perchlorates, where our DFT code's match a calculation with all the electrons."}, "notes": ["Sites are numbered by element in the order of the structure's list, and are given only where an element's atoms differ by 0.05 e or more.", "A Bader charge is not an oxidation state: in a salt it's usually smaller, and in an alloy it also counts how the atoms share the space.", "Our own script averages the atoms' charges, and gives any maximum of the density on a bond between two like atoms of a non-metal or metalloid to those atoms.", "The remaining notes are on the crystal's structure and ground state.", "r²SCAN can choose the wrong magnetic order, or give one to a crystal that really has none."], "caution": "The crystal's structure or ground state is in some doubt; see the notes after the results.", "structure": {"cell": {"a": 10.375, "c": 5.858}, "sites": [["La", "3d", 0.1257, 0.3569, 0], ["La", "3d", 0.3558, 0.2299, 0.5042], ["Ti", "1a", 0, 0, 0.2345], ["Ge", "1b", "1/3", "2/3", 0.5814], ["Ge", "1c", "2/3", "1/3", 0.0895], ["S", "1b", "1/3", "2/3", 0.2095], ["S", "1c", "2/3", "1/3", 0.7173], ["S", "3d", 0.0865, 0.2417, 0.4707], ["S", "3d", 0.1083, 0.5877, 0.7297], ["S", "3d", 0.2417, 0.158, 0.001], ["S", "3d", 0.522, 0.1081, 0.2365]], "relaxed_in": "r²SCAN", "starting_structure": "a guess, made by putting other elements into another crystal's structure, and relaxing or resizing it with learned potentials"}, "values": {"mean_charges_e": {"La": 1.94, "Ti": 1.49, "Ge": 1.44, "S": -1.14}, "charges_of_unlike_sites_e": {"S1": -1.05, "S2": -1.06, "S3": -1.28, "S4": -1.04, "S5": -1.29, "S6": -1.03}, "mean_basin_volumes_Å3": {"La": 20.8, "Ti": 11.1, "Ge": 12.1, "S": 27.6}}, "ground_state": {"method": "r²SCAN", "program": "our DFT code", "energy_above_hull_meV_per_atom": 0, "magnetic_order": "antiferromagnetic"}, "notes_on_the_results": {"notes": ["The remaining notes are on the crystal's structure and ground state.", "Without a U, the gap in r²SCAN of a compound with moments on an open d shell can be several times too narrow."]}, "run_times": {"this_property": ["Our DFT code, r²SCAN single point with Bader charges (46 atoms, 4×4×4 k-mesh, spin-polarised): 1.9 min on 16 vCPUs (AMD EPYC)."]}}